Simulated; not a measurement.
{"series": "Adsorption of HF on bare silicides and aluminides, beyond DFT", "what_changes": "the compound", "about": "These values are gathered from the members' own records, and the series may have further members that aren't given here. A pair of members is compared in the methods that have both. The methods disagree on it if two put it in opposite orders, each by more than any stated margin, and it's otherwise too close to tell if one is within that margin. Signs are counted likewise. A percentage is null where the mean size is within the margin. Agreement between methods doesn't show that they're right.", "quantities": [{"quantity": "adsorption energy, in eV", "methods_and_checks": ["Plane-wave PAW DFT, with one adsorbate in a periodic slab's cell. A learned potential proposed the poses, r²SCAN+rVV10 relaxed the best, and the other functionals took its lowest structure, which they relaxed again on metals and left as it was elsewhere, so another form may be lower in them. Each value is for the lowest structure found in which the adsorbate stays whole, counted from the clean slab and the free adsorbate, and is negative for binding. A member that reacted in every start, or in effect in its lowest structure, is missing. Reactions weren't searched for and no barrier was calculated, so a member with no remark on a lower product may be only metastable too. Members can also differ in their cell, as each one's coverage shows, and unlike surfaces in their slab's thickness and in how fully they're ended. The methods beyond DFT are single points on r²SCAN+rVV10's structures. The RPA takes the whole slab and PBEsol's orbitals, and rSE adds renormalised single excitations. A CCSD(T)-corrected value is RPA+rSE's on the slab, or failing that r²SCAN+rVV10's, plus CCSD(T)'s difference from it on a capped cluster."], "members": [{"member": "bare C54-TiSi₂(001)", "note": "0.6 per nm²; F bonded to the surface's Ti at 2.19 Å; counted from a metastable form of the clean slab; in r²SCAN+rVV10 its class is unchecked against measurements; in RPA its class is unchecked against measurements", "RPA": -0.42, "r²SCAN+rVV10": -0.73, "rev-vdW-DF2": -0.64, "optB88-vdW": -0.71, "RPBE": -0.36}, {"member": "bare NiSi(010), in the setting Pnma, whose b is the shortest axis", "note": "0.9 per nm²; F partly bonded to the surface's Ni at 2.30 Å; counted from a metastable form of the clean slab; the search also met a lower product of a reaction, at -2.55 eV in r²SCAN+rVV10; in r²SCAN+rVV10 its class is unchecked against measurements; in RPA its class is unchecked against measurements", "RPA": -0.11, "r²SCAN+rVV10": -0.36, "rev-vdW-DF2": -0.21, "vdW-DF2": -0.18}], "agreement": {"margin": 0.05, "all methods": {"on_each_member's_sign": {"agree": 2, "disagree": 0}, "on_each_pair's_order": {"agree": 1, "disagree": 0}}, "r²SCAN+rVV10 against RPA": {"on_each_member's_sign": {"agree": 2, "disagree": 0}, "on_each_pair's_order": {"agree": 1, "disagree": 0}, "mean_difference": -0.28, "mean_absolute_difference_as_percent_of_the_mean_size": 105.7, "mean_absolute_difference_in_changes_between_members_as_percent_of_their_mean_size": 19.4}, "rev-vdW-DF2 against RPA": {"on_each_member's_sign": {"agree": 2, "disagree": 0}, "on_each_pair's_order": {"agree": 1, "disagree": 0}, "mean_difference": -0.16, "mean_absolute_difference_as_percent_of_the_mean_size": 60.4, "mean_absolute_difference_in_changes_between_members_as_percent_of_their_mean_size": 38.7}}}]}